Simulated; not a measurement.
{"formula": "Ti5Sn3As", "space_group": "P6_3/mcm", "property": "plasma frequency and Fermi velocity", "method": {"name": "r²SCAN", "program": "The DFT code and BoltzTraP2 26.3.1", "known_error": "In our tests on 28 metals, its plasma frequencies missed the measured ones by 13% in the median and were mostly too high, most of all in the magnets Fe and FeSn, at 1.7 and 2.6 times the measured."}, "notes": ["BoltzTraP2 interpolated the bands from 360 irreducible k-points. The sums over the Fermi surface are at 300 K, without spin–orbit coupling. The plasma frequency is Drude's, unscreened. All electrons are taken to have one mean free path λ, which isn't calculated. Correlations that make electrons heavier are left out."], "values": {"plasma_frequency_eV": 2.37, "rms_fermi_velocity_1e5_m_per_s": 2.82, "resistivity_times_mean_free_path_1e-16_ohm_m2": 25.7, "lowest_plasma_frequency_eV": 1.98, "highest_plasma_frequency_eV": 2.99, "resistivity_times_mean_free_path_along_best_axis_1e-16_ohm_m2": 16.7, "resistivity_times_mean_free_path_along_worst_axis_1e-16_ohm_m2": 35.4}, "structure": {"cell": {"a": 8.219, "c": 5.59}, "sites": [["Ti", "4d", "1/3", "2/3", 0], ["Ti", "6g", 0.2605, 0, 0.25], ["Sn", "6g", 0.6027, 0, 0.25], ["As", "2b", 0, 0, 0]], "relaxed_in": "r²SCAN", "starting_structure": "a guess, made by putting other elements into another crystal's structure, and relaxing or resizing it with learned potentials"}, "ground_state": {"method": "r²SCAN", "program": "dft", "energy_above_hull_meV_per_atom": 0, "magnetic_order": "none"}, "notes_on_the_results": {"notes": ["The plasma frequency is 1.98 eV in the ab plane and 2.99 along c, with a root mean square of 2.37. On their own k-mesh, these sums have 0.49 states per eV and atom at the Fermi level.", "The resistivity times λ is 35.4 × 10⁻¹⁶ Ω m² in the ab plane and 16.7 along c, with a harmonic mean of 25.7."]}, "run_times": {"this_property": ["r²SCAN single point with band energies, 7 runs (18 atoms, 175 k-points): from 11 s (bands at 35 k-points) to 43 s (bands at 320 k-points) on 16 vCPUs, summing to 3.1 min.", "BoltzTraP2, band interpolation and Boltzmann transport, 4 runs (18 atoms): from 2 s (11 bands, 35 irreducible k-points) to 3 s (12 bands, 360 irreducible k-points) on 4 vCPUs (AMD EPYC), summing to 9 s.", "Together these used 50 vCPU-minutes."]}}